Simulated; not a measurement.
{"material": "Pm-3m TmMg(110) on C222₁ BaNb₂O₆(010)", "family": "metals on semiconductors and insulators", "design": {"substrate": "BaNb2O6", "film": "TmMg", "fit": 1}, "method": "One abrupt interface between two stoichiometric slabs in vacuum, at 0 K, with the film strained to the substrate. Indices are on the axes of each space group's standard setting. Each crystal was relaxed beforehand in r²SCAN+rVV10 in VASP. The learned potential PET-MAD ranked its faces and endings, and with D3 chose the arrangement, and but for magnetic metals and some other magnets set the film's thinning and inner displacements and each slab's far face, which DFT holds as they are. r²SCAN+rVV10 in our DFT code (PAW, 480 eV, dipole correction) relaxed up to 6 Å on each side of the interface, and the same atoms of each slab alone, for up to three pairs of endings. The values are those of the pair with the highest work of separation less the cost of its two cuts, which is the potential's less what the bare slabs gain in DFT. Band edges are those of the unstrained bulk crystals in HSE06, plus any spin–orbit shift from r²SCAN in VASP, lined up by the atoms' potentials in each slab's middle, and followed to the interface along any field there.", "check_against_measurements": {"summary": "The barriers were compared with published measurements on 249 pairs, whatever face was measured and with a pair's two barriers related by its measured gap, and were 0.45 eV off for electrons and 0.53 for holes (root mean square), with the largest misses on wide gaps. Their differences between two substrates under one metal beat predicting none, though for electrons only narrowly without the gaps of over 5 eV, but those between two metals on one substrate didn't: they were 0.44 eV off against 0.38, though 70% of those measured at 0.2 eV or more had the right sign. The works were compared with those of 62 pairs, mostly from liquid drops on ceramics or glass and then raised by 28% (the median by which the solid metals' calculated surface energies exceed their liquids' measured surface tensions), and were 0.76 J/m² too high on average, most of all on nitrides, SiC and diamond, and their differences were worse than predicting none (1.04 against 0.54 J/m²). The dipole is unchecked. Where two metals' barriers were calculated to differ by 0.65 eV or more, the measured difference was typically a third of that, so a ranking of metals is the calculation's, and may not hold in real contacts. The 25 electron barriers that were calculated at 0.6 eV or less, with 1.5 eV or more for holes, were 0.5 eV too low on average. About a fifth of the library was added after this comparison: most of its magnets, ordered alloys and semimetals, every crystal of over 24 atoms, and those with Pr, Nd or a noble gas. Eleven electron barriers with those metals, seven of them Cr's, were then 0.77 eV off, or 0.43 without Cr on BN, which was 2.2 eV too low. Three more were stopped unfinished.", "properties": {"electron barrier": {"bar": "missed, with an error in a change of substrate of 0.63 eV, against a bar of 0.40 and 1.31 for predicting no change", "least_change_taken_as_resolved": "0.65 eV"}, "hole barrier": {"bar": "missed, with an error in a change of substrate of 0.80 eV, against a bar of 0.40 and 1.71 for predicting no change", "least_change_taken_as_resolved": "0.8 eV"}}, "failed": {"a barrier's change between two metals on one substrate": "an error of 0.44 eV, against a bar of 0.40 and 0.38 for predicting no change", "work of separation": "an error in a change of 1.04 J/m², against a bar of 0.45 and 0.54 for predicting no change"}}, "known_limit": "Against measurements of liquid metals on crystals with a gap, this method's works of separation did worse than predicting no change. They are those of ideal, clean faces, and can be many times the measured ones, above all on diamond, SiC and nitrides. Where our DFT code holds a lanthanide's 4f shell in the core, it uses pslibrary's PAW files with an added f projector. That projector was set by agreement with VASP, so a repeat in VASP isn't wholly independent.", "warnings": ["The 4f electrons of Tm are held in the core, as for a trivalent atom, by pslibrary's PAW files with an added f projector that was set by agreement with VASP.", "Only those faces of BaNb₂O₆ that have small cells were tried, so it may have one of lower energy.", "Nothing tests how far the two crystals would react in time, or whether this interface could be grown. Other faces, endings or oxygen contents can give very different values."], "caution": "Some of these results are doubtful; see the notes after them.", "substrate": {"formula": "BaNb2O6", "space_group": "C222_1", "lattice_lengths_A": [7.748, 12.237, 10.291], "face": "(010)", "cells_in_the_ending": 1, "outer_planes_before_relaxing": "O₂, BaO₂ at 0.9 Å, BaNb₄O₂ at 1.6 Å, O₂ at 2.0 Å (the cut goes through a plane of O₄, and leaves it partly filled, with O₂)", "on_the_relaxed_bare_face": "each element's outermost atom lies at a depth of 0.0 Å for O, 1.1 Å for Ba and 1.4 Å for Nb", "hse06_gap_eV": 4.34, "r2scan_rvv10_gap_without_spin_orbit_coupling_eV": 3.36, "spin_orbit_coupling_included": true, "bare_ionisation_energy_eV": 7.89, "bare_electron_affinity_eV": 3.55}, "film": {"formula": "TmMg", "space_group": "Pm-3m", "lattice_lengths_A": [3.736, 3.736, 3.736], "face": "(110)", "cells_in_the_ending": 1, "outer_planes_before_relaxing": "TmMg, TmMg at 2.6 Å", "on_the_relaxed_bare_face": "each element's outermost atom lies at a depth of 0.0 Å for Mg and 0.2 Å for Tm", "note": "The lattice lengths are the unstrained crystal's, and the bare levels the strained film's.", "bare_work_function_eV": 3.85}, "fit": "4 cells of TmMg(110) on 1 of BaNb₂O₆(010), with [001] along [100], in 79.7 Å² and 148 atoms; the film is strained by +3.7% and −2.6% in the plane and −1.3% along its normal", "values": {"electron_barrier_eV": 0.27, "hole_barrier_eV": 4.07, "work_of_separation_J_per_m2": 2.33, "shortest_distance_across_A": 2.12, "interface_dipole_eV": 0.03}, "standard_errors": {"electron_barrier_eV": 0.2, "hole_barrier_eV": 0.2, "interface_dipole_eV": 0.2}, "definitions": {"electron_barrier_eV": "The substrate's conduction edge less the Fermi level.", "hole_barrier_eV": "The Fermi level less the substrate's valence edge.", "work_of_separation_J_per_m2": "The energy to part the interface into two relaxed slabs, with the film still strained.", "shortest_distance_across_A": "The shortest distance between an atom of the substrate and one of the film.", "interface_dipole_eV": "How far joining raises the film's levels against the substrate's, from where a common vacuum level puts them.", "standard_errors": "Rough allowances for tied endings, a field in a slab, charge in r²SCAN's bands or a semimetal's gap on the k-mesh. They aren't statistical, and leave out the method's own error."}, "search": ["the learned potential PET-MAD, with D3's dispersion, relaxed 32 placings, and has a work of separation of 2.09 J/m² for this one", "BaNb₂O₆ ends, before relaxing and in one cell of its face, in O₂, BaO₂ at 0.9 Å, BaNb₄O₂ at 1.6 Å, O₂ at 2.0 Å (the cut goes through a plane of O₄, and leaves it partly filled, with O₂)", "TmMg ends, before relaxing and in one cell of its face, in TmMg, TmMg at 2.6 Å", "the potential has no spin, and was given Y in place of Tm"], "other_endings": [], "bonding": "shortest distance across 2.12 Å (Mg–O, the film's atom first); contacts within 1.17 times their covalent radii and 0.7 Å of both atoms' shortest: Mg–O 5.0 per nm² at 2.12–2.16 Å, Tm–O 10.0 per nm² at 2.21 Å", "structure": {"cell_A": [[7.748, 0.0, 0.0], [0.0, 10.291, 0.0], [0.0, 0.0, 44.8]], "symbols": "O O Ba O O O O Ba Nb Nb Nb Nb O O O O O O O O O O O O Nb Nb Nb Nb Ba O O O O Ba O O O O Ba O O O O Ba Nb Nb Nb Nb O O O O O O O O O O O O Nb Nb Nb Nb Ba O O O O Ba O O O O Ba O O O O Ba Nb Nb Nb Nb O O O O O O O O O O O O Nb Nb Nb Nb Ba O O O O Ba O O Tm Mg Tm Mg Tm Mg Tm Mg Tm Mg Tm Mg Tm Mg Tm Mg Tm Mg Tm Mg Tm Mg Tm Mg Tm Mg Tm Mg Tm Mg Tm Mg Tm Mg Tm Mg Tm Mg Tm Mg", "substrate_atoms": 108, "positions_from_the_learned_potential_A": [[2.14, 5.66, 7.26], [5.61, 9.77, 7.25], [3.87, 7.71, 8.42], [1.72, 2.68, 8.42], [6.03, 2.46, 8.41], [7.62, 4.85, 8.65], [0.12, 0.29, 8.66], [0.0, 7.72, 9.12], [1.81, 0.95, 9.17], [5.94, 4.18, 9.17], [2.05, 4.62, 8.67], [5.69, 0.52, 8.67], [3.74, 0.78, 8.78], [4.0, 4.36, 8.8], [2.17, 9.2, 9.82], [5.58, 6.23, 9.82], [2.16, 6.31, 9.81], [5.58, 9.12, 9.8], [1.72, 1.23, 10.99], [6.03, 3.91, 10.99], [1.78, 4.02, 10.94], [5.97, 1.12, 10.93], [7.74, 6.29, 11.51], [0.01, 9.15, 11.52], [1.89, 9.38, 11.74], [5.86, 6.06, 11.74], [2.04, 5.71, 11.69], [5.71, 9.73, 11.69], [3.88, 2.57, 12.08], [3.86, 9.98, 11.99], [3.89, 5.45, 11.99], [2.24, 7.7, 12.48], [5.51, 7.74, 12.48], [0.0, 2.57, 12.57], [6.25, 5.15, 13.46], [1.5, 0.0, 13.46], [1.46, 5.15, 13.46], [6.29, 0.0, 13.46], [0.0, 7.72, 14.34], [5.52, 2.58, 14.42], [2.23, 2.57, 14.42], [3.88, 4.8, 14.91], [3.87, 0.35, 14.91], [3.87, 7.72, 15.02], [5.66, 0.75, 15.15], [2.09, 4.4, 15.15], [5.94, 4.35, 15.2], [1.81, 0.79, 15.2], [0.01, 1.2, 15.41], [7.74, 3.95, 15.41], [6.06, 9.17, 15.91], [1.69, 6.26, 15.91], [6.06, 6.26, 15.94], [1.68, 9.17, 15.94], [5.56, 1.12, 17.09], [2.19, 4.03, 17.09], [5.56, 4.03, 17.12], [2.19, 1.12, 17.12], [3.87, 6.34, 17.62], [3.88, 9.09, 17.62], [5.69, 9.5, 17.83], [2.06, 5.94, 17.83], [5.96, 5.89, 17.88], [1.79, 9.54, 17.88], [0.0, 2.57, 18.01], [7.74, 9.94, 18.12], [0.0, 5.49, 18.12], [6.1, 7.72, 18.61], [1.65, 7.72, 18.61], [3.87, 2.57, 18.69], [2.37, 5.15, 19.57], [5.38, 0.0, 19.57], [5.33, 5.15, 19.57], [2.42, 0.0, 19.57], [3.88, 7.72, 20.51], [1.63, 2.59, 20.62], [6.12, 2.55, 20.62], [0.01, 4.83, 21.06], [7.74, 0.31, 21.07], [0.0, 7.72, 20.92], [1.81, 0.82, 21.22], [5.95, 4.33, 21.21], [2.05, 4.53, 21.35], [5.7, 0.62, 21.35], [3.87, 1.1, 21.51], [3.88, 4.04, 21.51], [2.08, 9.09, 22.14], [5.67, 6.34, 22.14], [2.11, 6.26, 22.25], [5.64, 9.18, 22.24], [1.78, 1.11, 23.17], [5.97, 4.04, 23.17], [1.77, 3.99, 23.24], [5.98, 1.16, 23.24], [7.65, 5.61, 24.63], [0.11, 9.83, 24.62], [1.96, 9.53, 23.98], [5.79, 5.9, 23.98], [1.93, 5.7, 24.31], [5.83, 9.74, 24.31], [3.87, 2.57, 23.85], [3.78, 9.98, 24.56], [3.96, 5.46, 24.55], [1.95, 7.68, 24.57], [5.79, 7.76, 24.57], [7.75, 2.57, 24.25], [1.91, 4.21, 25.87], [5.84, 0.93, 25.87], [7.75, 0.0, 37.51], [1.94, 7.72, 37.55], [0.0, 7.73, 34.94], [1.94, 0.01, 34.91], [0.0, 0.01, 32.26], [1.94, 7.73, 32.26], [7.75, 7.72, 29.5], [1.95, 0.01, 29.61], [7.66, 0.0, 26.87], [1.98, 7.74, 26.67], [7.75, 5.15, 37.51], [1.94, 2.57, 37.55], [0.0, 2.58, 34.94], [1.94, 5.15, 34.91], [0.0, 5.15, 32.26], [1.94, 2.58, 32.26], [0.0, 2.57, 29.69], [1.95, 5.11, 29.65], [0.09, 5.14, 26.87], [1.97, 2.53, 27.13], [3.87, 0.0, 37.51], [5.81, 7.72, 37.55], [3.88, 7.73, 34.94], [5.82, 0.01, 34.91], [3.88, 0.01, 32.26], [5.81, 7.73, 32.26], [3.88, 7.72, 29.49], [5.81, 0.03, 29.66], [3.98, 0.04, 26.83], [5.77, 7.69, 26.67], [3.87, 5.15, 37.51], [5.81, 2.57, 37.55], [3.88, 2.58, 34.94], [5.82, 5.15, 34.91], [3.88, 5.15, 32.26], [5.81, 2.58, 32.26], [3.87, 2.57, 29.7], [5.8, 5.14, 29.61], [3.77, 5.1, 26.83], [5.79, 2.61, 27.14]], "relaxed_positions_A": [[2.14, 5.66, 7.26], [5.61, 9.77, 7.25], [3.87, 7.71, 8.42], [1.72, 2.68, 8.42], [6.03, 2.46, 8.41], [7.62, 4.85, 8.65], [0.12, 0.29, 8.66], [0.0, 7.72, 9.12], [1.81, 0.95, 9.17], [5.94, 4.18, 9.17], [2.05, 4.62, 8.67], [5.69, 0.52, 8.67], [3.74, 0.78, 8.78], [4.0, 4.36, 8.8], [2.17, 9.2, 9.82], [5.58, 6.23, 9.82], [2.16, 6.31, 9.81], [5.58, 9.12, 9.8], [1.72, 1.23, 10.99], [6.03, 3.91, 10.99], [1.78, 4.02, 10.94], [5.97, 1.12, 10.93], [7.74, 6.29, 11.51], [0.01, 9.15, 11.52], [1.89, 9.38, 11.74], [5.86, 6.06, 11.74], [2.04, 5.71, 11.69], [5.71, 9.73, 11.69], [3.88, 2.57, 12.08], [3.86, 9.98, 11.99], [3.89, 5.45, 11.99], [2.24, 7.7, 12.48], [5.51, 7.74, 12.48], [0.0, 2.57, 12.57], [6.25, 5.15, 13.46], [1.5, 0.0, 13.46], [1.46, 5.15, 13.46], [6.29, 0.0, 13.46], [0.0, 7.72, 14.34], [5.52, 2.58, 14.42], [2.23, 2.57, 14.42], [3.88, 4.8, 14.91], [3.87, 0.35, 14.91], [3.87, 7.72, 15.02], [5.66, 0.75, 15.15], [2.09, 4.4, 15.15], [5.94, 4.35, 15.2], [1.81, 0.79, 15.2], [0.01, 1.2, 15.41], [7.74, 3.95, 15.41], [6.06, 9.17, 15.91], [1.69, 6.26, 15.91], [6.06, 6.26, 15.94], [1.68, 9.17, 15.94], [5.56, 1.12, 17.09], [2.19, 4.03, 17.09], [5.56, 4.03, 17.12], [2.19, 1.12, 17.12], [3.87, 6.34, 17.62], [3.88, 9.09, 17.62], [5.69, 9.5, 17.83], [2.06, 5.94, 17.83], [5.96, 5.89, 17.88], [1.79, 9.54, 17.88], [0.0, 2.57, 18.01], [7.74, 9.94, 18.12], [0.0, 5.49, 18.12], [6.1, 7.72, 18.61], [1.65, 7.72, 18.61], [3.87, 2.57, 18.69], [2.37, 5.15, 19.57], [5.38, 0.0, 19.57], [5.33, 5.15, 19.57], [2.42, 0.0, 19.57], [3.87, 7.72, 20.66], [1.65, 2.56, 20.62], [6.1, 2.59, 20.62], [-0.0, 4.82, 21.05], [7.75, 0.32, 21.05], [0.0, 7.72, 21.0], [1.86, 0.65, 21.32], [5.89, 4.5, 21.32], [1.98, 4.34, 21.29], [5.77, 0.8, 21.29], [3.88, 1.1, 21.51], [3.87, 4.04, 21.51], [2.12, 9.15, 22.15], [5.63, 6.29, 22.15], [2.05, 6.24, 22.25], [5.7, 9.19, 22.25], [1.76, 1.11, 23.23], [5.99, 4.04, 23.23], [1.74, 3.97, 23.2], [6.0, 1.18, 23.2], [7.73, 5.65, 24.7], [0.02, 9.79, 24.7], [1.93, 9.6, 24.21], [5.82, 5.84, 24.21], [1.93, 5.76, 24.16], [5.81, 9.68, 24.16], [3.87, 2.57, 23.85], [3.88, 9.92, 24.6], [3.87, 5.51, 24.6], [1.96, 7.68, 24.59], [5.79, 7.75, 24.59], [7.75, 2.57, 24.32], [1.92, 4.32, 25.91], [5.83, 0.83, 25.91], [7.74, -0.01, 37.42], [1.93, 7.71, 37.47], [-0.0, 7.72, 34.85], [1.94, -0.0, 34.83], [-0.0, -0.0, 32.18], [1.94, 7.72, 32.18], [7.75, 7.72, 29.46], [1.95, 0.01, 29.55], [7.67, 0.03, 26.85], [1.99, 7.82, 26.74], [7.74, 5.14, 37.42], [1.93, 2.56, 37.47], [-0.0, 2.57, 34.85], [1.94, 5.14, 34.83], [-0.0, 5.14, 32.18], [1.94, 2.57, 32.18], [-0.0, 2.57, 29.64], [1.95, 5.11, 29.6], [0.08, 5.12, 26.85], [1.96, 2.6, 27.15], [3.87, -0.01, 37.42], [5.81, 7.71, 37.47], [3.87, 7.72, 34.85], [5.81, -0.0, 34.83], [3.87, -0.0, 32.18], [5.81, 7.72, 32.18], [3.87, 7.72, 29.44], [5.8, 0.03, 29.6], [3.93, 0.09, 26.76], [5.76, 7.62, 26.74], [3.87, 5.14, 37.42], [5.81, 2.56, 37.47], [3.87, 2.57, 34.85], [5.81, 5.14, 34.83], [3.87, 5.14, 32.18], [5.81, 2.57, 32.18], [3.87, 2.57, 29.66], [5.8, 5.14, 29.55], [3.82, 5.06, 26.77], [5.79, 2.55, 27.15]], "largest_force_eV_per_A": 0.074}, "notes_on_the_results": {"warnings": ["BaNb₂O₆'s bare levels, and so the dipole, are those of its partly filled plane, and may be far from a real surface's. So may the line-up, where the crystals hardly bond.", "The Fermi level has reached r²SCAN's own conduction band, whose carriers hold it back, so the barriers are less sure. The edges are read just behind the relaxed atoms."]}, "run_times": ["structure search with the learned potential PET-MAD and D3 (148 atoms): 302 s on 16 vCPUs (Intel Xeon).", "r²SCAN+rVV10 potentials and edges of a bulk crystal in our DFT code (36 atoms): 14 s on 16 vCPUs (AMD EPYC).", "HSE06 band edges of a bulk crystal in our DFT code (36 atoms): 18 s on 60 vCPUs (AMD EPYC).", "r²SCAN+rVV10 relaxation of a slab in our DFT code, 3 runs (40 to 148 atoms): 51 to 698 s each on 16 vCPUs (AMD EPYC).", "r²SCAN+rVV10 single point of a slab in our DFT code, 3 runs (40 to 148 atoms): 51 to 399 s each on 16 vCPUs (AMD EPYC)."]}